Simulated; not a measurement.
{"formula": "In2S5", "space_group": "Cc", "property": "orbital make-up of the electronic states", "method": {"name": "r²SCAN+rVV10, with Löwdin's projections of the states", "program": "our DFT code", "known_error": "In our tests on 61 crystals, our DFT code and VASP agreed within 0.05 eV on a centre and 1 point on a share nine times in ten, but another choice of orbitals often changes a share by 10 to 60% of itself, and typically moves a centre by 0.1 eV, or by 0.3 for an early metal's d and 0.7 for a metal's p."}, "notes": ["Our DFT code projects the states on free atoms' orbitals, made orthogonal by Löwdin's method, and our own script averages over energy, so counts and shares are approximate.", "A shell's centre is the mean energy of the middle 80% of its filled states, over all its element's atoms, and its marks are the means around their 10% and 90% points. Its count includes its share of the bonds, so a formally empty shell has one too.", "Energies are from the valence-band top, and states are counted down to −17 eV. A shell may have gaps between its marks, so its centre is a mean and needn't be a level. Weight in a distant band can pull a mark far out, and the centre too.", "The shares of the highest filled and the lowest empty state are means over any states that are degenerate with them. Those within 0.3 eV can differ, since a flatter band nearby can outweigh that state.", "The rest of the states lies in shells that aren't named, such as most elements' outer s, or in no orbital, as between the atoms.", "These states are calculated without spin–orbit coupling, which would split In 5p.", "The remaining notes are on the crystal's structure and ground state.", "The gap in r²SCAN+rVV10 is typically 20 to 30% too narrow, by our tests."], "caution": "The crystal's structure or ground state is in some doubt; see the notes after the results.", "values": {"filled_shells": {"In 5s": {"electrons_per_atom": 1.0, "centre_eV": -6.22, "lower_mark_eV": -12.8, "upper_mark_eV": -2.7}, "In 5p": {"electrons_per_atom": 1.5, "centre_eV": null, "lower_mark_eV": null, "upper_mark_eV": -1.9}, "S 3p": {"electrons_per_atom": 4.4, "centre_eV": -3.02, "lower_mark_eV": -6.7, "upper_mark_eV": -0.8}}, "shares_within_0.3_eV_of_the_valence_band_top_percent": {"S 3p": 88, "In 5s": 5, "In 5p": 3, "the rest": 4}, "shares_within_0.3_eV_of_the_conduction_band_bottom_percent": {"In 5s": 42, "S 3p": 37, "In 5p": 3, "the rest": 17}, "shares_of_the_highest_filled_state_percent": {"S 3p": 90, "In 5s": 4, "In 5p": 2, "the rest": 4}, "shares_of_the_lowest_empty_state_percent": {"In 5s": 47, "S 3p": 32, "In 5p": 2, "the rest": 19}}, "structure": {"cell": {"a": 3.98, "b": 14.93, "c": 11.157, "beta": 94.26}, "sites": [["In", "4a", 0, 0.0127, 0], ["In", "4a", 0.0507, 0.3765, 0.7427], ["S", "4a", 0.0512, 0.0199, 0.2612], ["S", "4a", 0.1035, 0.3167, 0.1374], ["S", "4a", 0.3729, 0.3509, 0.9906], ["S", "4a", 0.4358, 0.2819, 0.2788], ["S", "4a", 0.4979, 0.1122, 1.0104]], "relaxed_in": "r²SCAN+rVV10", "starting_structure": "a guess, made by putting other elements into another crystal's structure, and relaxing or resizing it with learned potentials"}, "ground_state": {"method": "r²SCAN+rVV10", "program": "our DFT code", "energy_above_hull_meV_per_atom": 73, "magnetic_order": "none"}, "notes_on_the_results": {"notes": ["Part of In 5p lies far down, among the s bands, which pull its lower mark down to −13.8 eV, and can pull its centre too, which comes out at −6.19 eV, so neither is given as a value.", "The remaining notes are on the crystal's structure and ground state.", "The crystal's strongest bonds, judged by their lengths, formed layers before its relaxation, and now form a three-dimensional network.", "Learned potentials relaxed some other structures of this formula and put them higher, and DFT didn't calculate them, so one may still be lower."]}, "run_times": {"this_property": ["Our DFT code, r²SCAN+rVV10 single point with density of states (14 atoms, 147 k-points, 1,125-point k-mesh for the density of states): 76 s on 16 vCPUs (AMD EPYC)."]}}